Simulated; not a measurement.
{"material": "Pm-3m YAg(100) on Pnma PrScO₃(101)", "family": "metals on semiconductors and insulators", "design": {"substrate": "PrScO3", "film": "YAg", "fit": 1}, "method": "One abrupt interface between two stoichiometric slabs in vacuum, at 0 K, with the film strained to the substrate. Indices are on the axes of each space group's standard setting. Each crystal was relaxed beforehand in r²SCAN+rVV10 in VASP. The learned potential PET-MAD ranked its faces and endings, and with D3 chose the arrangement, and but for magnetic metals and some other magnets set the film's thinning and inner displacements and each slab's far face, which DFT holds as they are. r²SCAN+rVV10 in our DFT code (PAW, 480 eV, dipole correction) relaxed up to 6 Å on each side of the interface, and the same atoms of each slab alone, for up to three pairs of endings. The values are those of the pair with the highest work of separation less the cost of its two cuts, which is the potential's less what the bare slabs gain in DFT. Band edges are those of the unstrained bulk crystals in HSE06, plus any spin–orbit shift from r²SCAN in VASP, lined up by the atoms' potentials in each slab's middle, and followed to the interface along any field there.", "check_against_measurements": {"summary": "The barriers were compared with published measurements on 249 pairs, whatever face was measured and with a pair's two barriers related by its measured gap, and were 0.45 eV off for electrons and 0.53 for holes (root mean square), with the largest misses on wide gaps. Their differences between two substrates under one metal beat predicting none, though for electrons only narrowly without the gaps of over 5 eV, but those between two metals on one substrate didn't: they were 0.44 eV off against 0.38, though 70% of those measured at 0.2 eV or more had the right sign. The works were compared with those of 62 pairs, mostly from liquid drops on ceramics or glass and then raised by 28% (the median by which the solid metals' calculated surface energies exceed their liquids' measured surface tensions), and were 0.76 J/m² too high on average, most of all on nitrides, SiC and diamond, and their differences were worse than predicting none (1.04 against 0.54 J/m²). The dipole is unchecked. Where two metals' barriers were calculated to differ by 0.65 eV or more, the measured difference was typically a third of that, so a ranking of metals is the calculation's, and may not hold in real contacts. The 25 electron barriers that were calculated at 0.6 eV or less, with 1.5 eV or more for holes, were 0.5 eV too low on average. About a fifth of the library was added after this comparison: most of its magnets, ordered alloys and semimetals, every crystal of over 24 atoms, and those with Pr, Nd or a noble gas. Eleven electron barriers with those metals, seven of them Cr's, were then 0.77 eV off, or 0.43 without Cr on BN, which was 2.2 eV too low. Three more were stopped unfinished.", "properties": {"electron barrier": {"bar": "missed, with an error in a change of substrate of 0.63 eV, against a bar of 0.40 and 1.31 for predicting no change", "least_change_taken_as_resolved": "0.65 eV"}, "hole barrier": {"bar": "missed, with an error in a change of substrate of 0.80 eV, against a bar of 0.40 and 1.71 for predicting no change", "least_change_taken_as_resolved": "0.8 eV"}}, "failed": {"a barrier's change between two metals on one substrate": "an error of 0.44 eV, against a bar of 0.40 and 0.38 for predicting no change", "work of separation": "an error in a change of 1.04 J/m², against a bar of 0.45 and 0.54 for predicting no change"}}, "known_limit": "Against measurements of liquid metals on crystals with a gap, this method's works of separation did worse than predicting no change. They are those of ideal, clean faces, and can be many times the measured ones, above all on diamond, SiC and nitrides.", "warnings": ["The 4f electrons of Pr are held in the core, as for a trivalent atom, by pslibrary's PAW files with an added f projector that was set by agreement with VASP.", "In real PrScO₃, 4f levels can lie inside this gap, which may then be narrower by over 1 eV, with a higher valence edge, and neither code has them.", "Nothing tests how far the two crystals would react in time, or whether this interface could be grown. Other faces, endings or oxygen contents can give very different values."], "caution": "Some of these results are doubtful; see the notes after them.", "substrate": {"formula": "PrScO3", "space_group": "Pnma", "lattice_lengths_A": [5.805, 8.038, 5.608], "face": "(101)", "cells_in_the_ending": 1, "outer_planes_before_relaxing": "O, Pr₂O₄ at 1.4 Å, Pr₂ at 1.7 Å, O₄ at 3.1 Å (the cut goes through a plane of O₄, and leaves it partly filled, with O)", "on_the_relaxed_bare_face": "each element's outermost atom lies at a depth of 0.0 Å for O, 0.9 Å for Pr and 3.2 Å for Sc", "hse06_gap_eV": 6.07, "r2scan_rvv10_gap_without_spin_orbit_coupling_eV": 4.87, "spin_orbit_coupling_included": true, "bare_ionisation_energy_eV": 6.25, "bare_electron_affinity_eV": 0.19}, "film": {"formula": "YAg", "space_group": "Pm-3m", "lattice_lengths_A": [3.61, 3.61, 3.61], "face": "(100)", "cells_in_the_ending": 1, "outer_planes_before_relaxing": "Y, Ag at 1.8 Å", "on_the_relaxed_bare_face": "each element's outermost atom lies at a depth of 0.0 Å for Y and 1.7 Å for Ag", "note": "The lattice lengths are the unstrained crystal's, and the bare levels the strained film's.", "bare_work_function_eV": 3.37}, "fit": "5 cells of YAg(100) on 1 of PrScO₃(101), with [02-1] along [010], in 64.9 Å² and 140 atoms; the film is strained by +0.0% and −0.4% in the plane and +0.3% along its normal", "values": {"electron_barrier_eV": 1.42, "hole_barrier_eV": 4.64, "work_of_separation_J_per_m2": 1.98, "shortest_distance_across_A": 2.15, "interface_dipole_eV": 1.76}, "standard_errors": {}, "definitions": {"electron_barrier_eV": "The substrate's conduction edge less the Fermi level.", "hole_barrier_eV": "The Fermi level less the substrate's valence edge.", "work_of_separation_J_per_m2": "The energy to part the interface into two relaxed slabs, with the film still strained.", "shortest_distance_across_A": "The shortest distance between an atom of the substrate and one of the film.", "interface_dipole_eV": "How far joining raises the film's levels against the substrate's, from where a common vacuum level puts them."}, "search": ["the learned potential PET-MAD, with D3's dispersion, relaxed 48 placings of 6 pairs of endings, and has a work of separation of 1.84 J/m² for this one", "PrScO₃ ends, before relaxing and in one cell of its face, in O, Pr₂O₄ at 1.4 Å, Pr₂ at 1.7 Å, O₄ at 3.1 Å (the cut goes through a plane of O₄, and leaves it partly filled, with O)", "YAg ends, before relaxing and in one cell of its face, in Y, Ag at 1.8 Å", "the potential has no spin, and was given La in place of Pr"], "other_endings": ["in the same DFT with PrScO₃ ending in O₃, Sc₄O at 0.5 Å, O₃ at 0.9 Å, Pr₂O₄ at 2.3 Å (the cut goes through a plane of O₄, and leaves it partly filled, with O₃), which ranks 0.14 J/m² behind: electron barrier 1.05 eV, hole barrier 5.01 eV, dipole +2.47 eV and work of separation 1.84 J/m², with a bare ionisation energy of 5.91 eV for PrScO₃ and Y–O nearest across (its joined cell's furthest atom, of Ag, moved 1.67 Å; less sure, for a field in a slab and a rearranged joined cell)", "in the same DFT with PrScO₃ ending in Pr₂O₂, O₄ at 1.6 Å, Sc₄O at 2.1 Å, O₃ at 2.5 Å (the cut goes through a plane of Pr₄O₄, and leaves it partly filled, with Pr₂O₂), which ranks 0.60 J/m² behind: electron barrier 2.42 eV, hole barrier 3.65 eV, dipole +1.28 eV and work of separation 1.39 J/m², with a bare ionisation energy of 5.74 eV for PrScO₃ and Y–O nearest across (its joined cell's furthest atom, of O, moved 0.43 Å)"], "bonding": "shortest distance across 2.15 Å (Y–O, the film's atom first); contacts within 1.17 times their covalent radii and 0.7 Å of both atoms' shortest: Y–O 9.2 per nm² at 2.15–2.33 Å, Ag–Pr 3.1 per nm² at 3.55–4.04 Å, Y–Pr 1.5 per nm² at 3.57 Å", "structure": {"cell_A": [[8.038, 0.0, 0.0], [0.0, 8.071, 0.0], [0.0, 0.0, 48.0]], "symbols": "O O O Sc Sc Sc Sc O O O O Pr Pr O O O O Pr Pr O O O O Sc Sc Sc Sc O O O O Pr Pr O O O O Pr Pr O O O O Sc Sc Sc Sc O O O O Pr Pr O O O O Pr Pr O O O O Sc Sc Sc Sc O O O O Pr Pr O O O O Pr Pr O O O O Sc Sc Sc Sc O O O O Pr Pr O O O O Pr Pr O Ag Y Ag Y Ag Y Ag Y Ag Y Ag Y Ag Y Ag Y Ag Y Ag Y Ag Y Ag Y Ag Y Ag Y Ag Y Ag Y Ag Y Ag Y Ag Y Ag Y", "substrate_atoms": 100, "positions_from_the_learned_potential_A": [[4.13, 5.46, 7.25], [7.9, 5.45, 7.25], [2.01, 7.69, 7.29], [0.1, 3.51, 7.5], [8.02, 7.48, 7.39], [4.03, 7.48, 7.39], [3.92, 3.51, 7.5], [6.03, 7.51, 7.92], [4.25, 1.53, 7.62], [7.81, 1.53, 7.62], [2.01, 3.43, 7.92], [2.02, 5.55, 9.23], [2.01, 1.24, 9.19], [4.57, 3.71, 9.34], [7.49, 3.71, 9.34], [3.64, 7.23, 9.39], [0.37, 7.23, 9.39], [6.03, 1.5, 9.35], [6.03, 5.7, 9.42], [6.03, 7.76, 10.88], [3.55, 1.48, 11.02], [0.47, 1.47, 11.02], [2.01, 4.04, 11.05], [8.01, 7.55, 11.41], [8.0, 3.48, 11.37], [4.06, 3.48, 11.37], [4.04, 7.55, 11.41], [6.03, 2.9, 11.67], [4.43, 5.52, 11.74], [7.63, 5.52, 11.74], [2.01, 7.26, 11.94], [2.01, 1.36, 13.12], [2.01, 5.29, 13.23], [4.46, 7.99, 13.39], [7.6, 7.99, 13.39], [3.58, 3.15, 13.39], [0.44, 3.15, 13.39], [6.03, 5.85, 13.55], [6.03, 1.7, 13.66], [6.03, 3.87, 14.84], [3.58, 5.63, 15.01], [0.44, 5.63, 15.01], [2.01, 0.14, 15.13], [0.0, 3.62, 15.41], [0.0, 7.66, 15.41], [4.02, 7.66, 15.41], [4.02, 3.62, 15.41], [6.03, 7.1, 15.68], [4.46, 1.61, 15.81], [7.6, 1.61, 15.81], [2.01, 3.37, 15.97], [2.01, 5.54, 17.15], [2.01, 1.39, 17.26], [4.46, 4.09, 17.42], [7.6, 4.09, 17.42], [3.58, 7.32, 17.43], [0.44, 7.32, 17.43], [6.03, 1.95, 17.58], [6.03, 5.88, 17.7], [6.03, 8.05, 18.87], [3.58, 1.73, 19.04], [0.44, 1.73, 19.04], [2.01, 4.32, 19.17], [0.0, 7.79, 19.44], [0.0, 3.76, 19.44], [4.02, 3.76, 19.44], [4.02, 7.79, 19.44], [6.03, 3.2, 19.71], [4.46, 5.79, 19.84], [7.6, 5.79, 19.84], [2.01, 7.54, 20.01], [2.02, 1.65, 21.18], [2.03, 5.61, 21.31], [4.43, 0.13, 21.46], [7.6, 0.15, 21.45], [3.65, 3.45, 21.5], [0.4, 3.44, 21.49], [6.03, 6.03, 21.57], [6.02, 1.9, 21.65], [6.05, 4.14, 23.18], [3.63, 5.84, 23.26], [0.41, 5.86, 23.16], [2.0, 0.3, 23.16], [0.05, 3.82, 23.48], [0.01, 7.88, 23.45], [3.99, 7.89, 23.48], [4.0, 3.79, 23.51], [6.02, 7.44, 23.65], [4.41, 1.81, 23.86], [7.72, 1.83, 23.9], [2.03, 3.6, 24.02], [1.97, 5.81, 25.2], [1.95, 1.61, 25.32], [4.47, 4.01, 25.69], [7.79, 4.24, 25.66], [3.4, 7.66, 25.56], [0.39, 7.6, 25.53], [6.08, 2.0, 25.56], [6.04, 5.87, 25.4], [5.88, 8.0, 26.63], [2.98, 4.2, 40.75], [3.79, 6.62, 39.03], [2.98, 4.2, 37.2], [3.79, 6.62, 35.41], [2.98, 4.2, 33.6], [3.89, 6.65, 31.78], [2.81, 4.29, 30.38], [4.04, 7.67, 27.75], [4.59, 0.97, 40.75], [5.39, 3.39, 39.03], [4.59, 0.98, 37.2], [5.39, 3.39, 35.41], [4.59, 0.97, 33.6], [5.42, 3.41, 31.7], [4.4, 1.1, 30.22], [4.14, 3.89, 27.88], [7.81, 2.59, 40.75], [0.57, 5.0, 39.03], [7.81, 2.59, 37.2], [0.57, 5.01, 35.41], [7.8, 2.59, 33.6], [0.42, 4.99, 31.73], [6.65, 2.28, 29.06], [0.22, 4.36, 27.87], [1.38, 7.43, 40.75], [2.18, 1.78, 39.03], [1.38, 7.43, 37.2], [2.18, 1.78, 35.41], [1.37, 7.43, 33.6], [2.19, 1.76, 32.09], [1.65, 7.02, 29.87], [1.64, 1.85, 29.1], [6.2, 5.82, 40.75], [7.0, 0.16, 39.03], [6.2, 5.82, 37.2], [7.0, 0.16, 35.41], [6.2, 5.81, 33.6], [7.08, 0.16, 31.51], [6.03, 5.71, 29.52], [7.72, 7.75, 27.73]], "relaxed_positions_A": [[4.13, 5.46, 7.25], [7.9, 5.45, 7.25], [2.01, 7.69, 7.29], [0.1, 3.51, 7.5], [8.02, 7.48, 7.39], [4.03, 7.48, 7.39], [3.92, 3.51, 7.5], [6.03, 7.51, 7.92], [4.25, 1.53, 7.62], [7.81, 1.53, 7.62], [2.01, 3.43, 7.92], [2.02, 5.55, 9.23], [2.01, 1.24, 9.19], [4.57, 3.71, 9.34], [7.49, 3.71, 9.34], [3.64, 7.23, 9.39], [0.37, 7.23, 9.39], [6.03, 1.5, 9.35], [6.03, 5.7, 9.42], [6.03, 7.76, 10.88], [3.55, 1.48, 11.02], [0.47, 1.47, 11.02], [2.01, 4.04, 11.05], [8.01, 7.55, 11.41], [8.0, 3.48, 11.37], [4.06, 3.48, 11.37], [4.04, 7.55, 11.41], [6.03, 2.9, 11.67], [4.43, 5.52, 11.74], [7.63, 5.52, 11.74], [2.01, 7.26, 11.94], [2.01, 1.36, 13.12], [2.01, 5.29, 13.23], [4.46, 7.99, 13.39], [7.6, 7.99, 13.39], [3.58, 3.15, 13.39], [0.44, 3.15, 13.39], [6.03, 5.85, 13.55], [6.03, 1.7, 13.66], [6.03, 3.87, 14.84], [3.58, 5.63, 15.01], [0.44, 5.63, 15.01], [2.01, 0.14, 15.13], [0.0, 3.62, 15.41], [0.0, 7.66, 15.41], [4.02, 7.66, 15.41], [4.02, 3.62, 15.41], [6.03, 7.1, 15.68], [4.46, 1.61, 15.81], [7.6, 1.61, 15.81], [2.01, 3.37, 15.97], [2.01, 5.54, 17.15], [2.01, 1.39, 17.26], [4.46, 4.09, 17.42], [7.6, 4.09, 17.42], [3.58, 7.32, 17.43], [0.44, 7.32, 17.43], [6.03, 1.95, 17.58], [6.03, 5.88, 17.7], [6.03, 8.05, 18.87], [3.58, 1.73, 19.04], [0.44, 1.73, 19.04], [2.01, 4.32, 19.17], [0.0, 7.79, 19.44], [0.0, 3.76, 19.44], [4.02, 3.76, 19.44], [4.02, 7.79, 19.44], [6.03, 3.2, 19.71], [4.46, 5.79, 19.84], [7.6, 5.79, 19.84], [2.01, 7.54, 20.01], [2.01, 1.64, 21.15], [2.02, 5.58, 21.31], [4.41, 0.21, 21.42], [7.63, 0.22, 21.42], [3.61, 3.45, 21.48], [0.42, 3.45, 21.47], [6.03, 6.07, 21.6], [6.02, 1.95, 21.76], [6.03, 4.19, 23.12], [3.62, 5.87, 23.12], [0.4, 5.88, 23.1], [2.01, 0.37, 23.13], [0.05, 3.85, 23.49], [0.02, 7.93, 23.44], [3.99, 7.93, 23.45], [3.97, 3.84, 23.51], [6.02, 7.47, 23.54], [4.45, 1.86, 23.87], [7.61, 1.87, 23.86], [2.01, 3.59, 24.03], [1.98, 5.79, 25.21], [1.98, 1.54, 25.35], [4.42, 4.29, 25.64], [7.71, 4.34, 25.62], [3.52, 7.55, 25.48], [0.41, 7.56, 25.46], [6.07, 2.23, 25.63], [6.04, 6.0, 25.33], [5.95, 8.16, 26.5], [2.95, 4.27, 40.69], [3.75, 6.68, 38.98], [2.95, 4.27, 37.15], [3.75, 6.69, 35.36], [2.94, 4.27, 33.55], [3.79, 6.7, 31.61], [2.83, 4.13, 30.4], [4.15, 7.8, 27.64], [4.55, 1.04, 40.69], [5.36, 3.46, 38.98], [4.55, 1.04, 37.15], [5.36, 3.46, 35.36], [4.55, 1.04, 33.55], [5.44, 3.49, 31.65], [4.39, 1.19, 30.2], [4.04, 4.01, 27.82], [7.77, 2.65, 40.69], [0.53, 5.07, 38.98], [7.77, 2.65, 37.15], [0.53, 5.07, 35.36], [7.77, 2.65, 33.55], [0.43, 5.11, 31.57], [6.7, 2.31, 29.12], [0.17, 4.34, 27.82], [1.34, 7.5, 40.69], [2.14, 1.84, 38.98], [1.34, 7.5, 37.15], [2.14, 1.84, 35.36], [1.34, 7.49, 33.55], [2.13, 1.82, 32.0], [1.88, 6.55, 29.18], [1.72, 1.71, 28.91], [6.16, 5.88, 40.69], [6.96, 0.23, 38.98], [6.16, 5.88, 37.15], [6.96, 0.23, 35.36], [6.16, 5.88, 33.55], [7.01, 0.17, 31.45], [6.07, 5.78, 29.43], [7.72, 7.8, 27.67]], "largest_force_eV_per_A": 0.06}, "notes_on_the_results": {"warnings": ["The slab of PrScO₃ carries a field, by which its levels are put 0.20 eV lower at the interface than in its middle. The values are less sure for that.", "PrScO₃'s bare levels, and so the dipole, are those of its partly filled plane, and may be far from a real surface's. So may the line-up, where the crystals hardly bond.", "The joined cell has rearranged, moving an atom of Y in YAg by 1.5 Å, and another search could end elsewhere."]}, "run_times": ["structure search with the learned potential PET-MAD and D3 (140 atoms): 414 s on 16 vCPUs (AMD EPYC).", "r²SCAN+rVV10 potentials and edges of a bulk crystal in our DFT code (20 atoms): 6 s on 16 vCPUs (AMD EPYC).", "HSE06 band edges of a bulk crystal in our DFT code (20 atoms): 122 s on 60 vCPUs (AMD EPYC).", "r²SCAN+rVV10 relaxation of a slab in our DFT code, 6 runs (100 to 140 atoms): 141 to 1,361 s each on 16 vCPUs (AMD EPYC, Intel Xeon).", "r²SCAN+rVV10 single point of a slab in our DFT code, 6 runs (100 to 140 atoms): 95 to 612 s each on 16 vCPUs (Intel Xeon).", "r²SCAN+rVV10 relaxation of a slab in our DFT code (40 atoms): 65 s on 16 vCPUs (Intel Xeon).", "r²SCAN+rVV10 single point of a slab in our DFT code (40 atoms): 118 s on 16 vCPUs (Intel Xeon)."]}